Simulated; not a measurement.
{"formula": "Sr8P5Te", "space_group": "I-4", "property": "orbital make-up of the electronic states", "method": {"name": "r²SCAN+rVV10, with Löwdin's projections of the states", "program": "our DFT code", "known_error": "In our tests on 61 crystals, our DFT code and VASP agreed within 0.05 eV on a centre and 1 point on a share nine times in ten, but another choice of orbitals often changes a share by 10 to 60% of itself, and typically moves a centre by 0.1 eV, or by 0.3 for an early metal's d and 0.7 for a metal's p."}, "notes": ["Our DFT code projects the states on free atoms' orbitals, made orthogonal by Löwdin's method, and our own script averages over energy, so counts and shares are approximate.", "A shell's centre is the mean energy of the middle 80% of its filled states, over all its element's atoms, and its marks are the means around their 10% and 90% points. Its count includes its share of the bonds, so a formally empty shell has one too.", "Energies are from the Fermi level, and states are counted down to −17 eV. A shell may have gaps between its marks, so its centre is a mean and needn't be a level. Weight in a distant band can pull a mark far out, and the centre too.", "Densities of states are of both spins, and are converged to about 5%, except beside narrow peaks and in dips. Those at the Fermi level are averaged over about 0.1 eV, so beside a steep edge they take in its tail.", "The rest of the states lies in shells that aren't named, such as most elements' outer s, or in no orbital, as between the atoms. Most metals' empty p shells aren't projected on, so their neighbours' counts and shares take in part of that weight.", "The empty d shell of Sr is projected on for the shares, and not for the counts.", "The d shell of Sr is wide enough to take in part of the neighbours' states, so its weight at the Fermi level can be too high.", "These states are calculated without spin–orbit coupling, which would split Te 5p."], "structure": {"cell": {"a": 9.361, "c": 9.281}, "sites": [["Sr", "8g", 0.0673, 0.3131, 0.9369], ["Sr", "8g", 0.0738, 0.1687, 0.3093], ["P", "2a", 0, 0, 0], ["P", "8g", 0.128, 0.2483, 0.623], ["Te", "2c", 0, 0.5, 0.25]], "relaxed_in": "r²SCAN+rVV10", "starting_structure": "a guess, made by putting other elements into another crystal's structure, and relaxing or resizing it with learned potentials"}, "values": {"filled_shells": {"P 3p": {"electrons_per_atom": 4.9, "centre_eV": -0.79, "lower_mark_eV": -1.7, "upper_mark_eV": -0.2}, "Te 5s": {"electrons_per_atom": 1.8, "centre_eV": -10.6, "lower_mark_eV": -10.6, "upper_mark_eV": -10.4}, "Te 5p": {"electrons_per_atom": 5.3, "centre_eV": -2.31, "lower_mark_eV": -2.7, "upper_mark_eV": -0.9}}, "states_at_the_fermi_level_per_eV_per_atom": 0.58, "mean_states_per_eV_per_atom_in_ranges_from_the_fermi_level": {"−1.5 to 0 eV": 1.19, "−0.3 to 0 eV": 1.17, "0 to 0.3 eV": 0.24, "0 to 1.5 eV": 0.049}, "shares_at_the_fermi_level_percent": {"P 3p": 75, "Sr 4d": 19, "Te 5p": 2, "the rest": 3}, "states_at_the_fermi_level_per_eV_per_atom_of_its_element": {"Sr 4d": 0.2, "P 3p": 1.23, "Te 5s": 0.005, "Te 5p": 0.2}}, "ground_state": {"method": "r²SCAN+rVV10", "program": "our DFT code", "energy_above_hull_meV_per_atom": 16, "magnetic_order": "none"}, "notes_on_the_results": {"notes": ["Within 1.5 eV of the Fermi level the density of states, per eV and atom and averaged over about 0.1 eV, is highest (1.66) at −0.45 eV. It stays above half of that from −1.23 to −0.03 eV. Within 1.5 eV of the Fermi level it is lowest (0.000) at +1.35 eV.", "The remaining notes are on the crystal's structure and ground state.", "The ground state's Fermi level lies about 0.3 eV below a gap of about 2.0 eV, with 1 hole between them for every 14 atoms."]}, "run_times": {"this_property": ["Our DFT code, r²SCAN+rVV10 single point with density of states, 2 runs (14 atoms, 6×6×6 k-mesh, 10×10×10 k-mesh for the density of states): 89 to 93 s each on 16 vCPUs (AMD EPYC).", "Of these, the runs added for the analysis of the shells (methods run: r²SCAN+rVV10) used 25 vCPU-minutes.", "Of these, the runs added for the analysis of the Fermi level (methods run: r²SCAN+rVV10) used 24 vCPU-minutes.", "A calculation may also rest on runs that weren't added for it."]}}